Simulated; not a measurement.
{"property": "ideal tensile strength", "host": "CoAl", "host_structure": "B2", "load": "tension along [1 0 0]", "series": ["Ideal strengths of B2 CoAl", "The ideal strength of B2 crystals in tension along [1 0 0]"], "definition": "The crystal is stretched along [1 0 0], which is z, with its atoms and the other five stresses relaxed. The x axis is along [0 1 0]. The ideal strength is the first peak of the true stress against the engineering strain, along a path that keeps the cell's periodicity and the symmetry that the load leaves. It is an upper bound for a crystal with no defects, and real ones usually fail far below it.", "method": "r²SCAN, PBEsol and RPBE each relaxed the crystal and followed its own path, in VASP 6.6.1 (a patched build), in a cell of 2 atoms with 6,750 k-points and Methfessel–Paxton smearing of 0.2 eV. All values are from plane waves to 600 eV and the PAW datasets Co_sv_GW and Al. Stresses were corrected for the basis's Pulay stress. An optimiser of ours relaxed whatever the load's symmetry leaves free, until what was left should change the stress by about 1% or 0.02 GPa, though a point, even the peak, can be some 6% high where the crystal is about to give way. The highest point was then nudged, within that symmetry, and relaxed again more tightly. A fall of under 2% or 0.12 GPa isn't counted as a peak. The peak is the highest calculated point, so its strain can be off by half a step, and its stress can be about 2% low. The runs had no spin. r²SCAN's path was tested near its highest stress, and further back if it was unstable there. The test took the phonons by finite displacements (Phonopy), at the 16 wavevectors of a supercell of 32 atoms with 216 k-points, and long waves in every direction from the elastic constants under that stress. It misses instabilities at other wavevectors, and any that has healed by that strain. Wavevectors are in the conventional cell's reciprocal vectors. There is no spin–orbit coupling, zero-point motion or temperature.", "known_errors": "On the cases calculated so far, the main method missed its check against published measurements, most of them taken from abstracts or at second hand: the limit in tension should be at least the strength of the best whiskers, nanowires and sheets, and was 2.4 times that at the median of 31 axes. But it was over 10% below in 5, mostly fcc metals along [1 1 0], whose measurements are themselves doubtful. Over all, the order was right in 84% of the pairs whose measurements differ by over 30%. In a sample of cases, a finer k-mesh with less smearing moved most peaks by under 1%, but several metals' by up to 7%. Where a curve pauses, the mesh can also decide whether that pause counts as the first peak, and so change the value severalfold. Single points in a second code, our DFT code, on the same structures gave most peak stresses within 2%, and all over 1 GPa within 6%. A metal's first slope is less certain than its peak. ", "doubts": ["Some of these results are doubtful; see the notes after them."], "peak_stress_GPa": {"r2SCAN": 48.5, "PBEsol": 46.2, "RPBE": 39.8}, "agreement": "The methods span 8.7 GPa, or 19% of their mean size.", "strain_at_the_peak_percent": {"r2SCAN": 62.5, "PBEsol": 60.0, "RPBE": 60.0}, "how_the_path_ends": {"r2SCAN, PBEsol and RPBE": "The stress passes through a smooth peak."}, "earlier_instability": "In r²SCAN the path becomes unstable at about 26.2% strain and 24.2 GPa, which is 50% of its highest stress, by a soft phonon at q = (0.5, 0, 0.5). Beyond that the crystal would leave this path. It may fail there, or turn into a less symmetric form that carries more, which wasn't followed.", "peak_stress_over_modulus_under_this_load_r2SCAN": 0.172, "unstrained_crystal": {"space_group": "Pm-3m (221)", "conventional_cell_to_which_the_indices_refer": {"r2SCAN": {"a_ang": 2.82}, "PBEsol": {"a_ang": 2.824}, "RPBE": {"a_ang": 2.873}}, "modulus_under_this_load_from_the_elastic_constants_r2SCAN_GPa": 281, "the_same_from_a_parabola_through_the_path's_first_three_points_r2SCAN_GPa": 278, "structure_r2SCAN": {"cell_ang": [[0.0, 0.0, 2.82], [2.82, 0.0, 0.0], [0.0, 2.82, 0.0]], "atoms_ang": ["Co 0.000 0.000 0.000", "Al 1.410 1.410 1.410"]}}, "path_r2SCAN": {"columns": ["strain_percent", "stress_GPa", "energy_meV_per_atom", "volume_change_percent", "strain_along_x_percent", "strain_along_y_percent", "the_Co–Co_bond_that_stretches_most_ang"], "rows": ["0.0 | 0.0 | 0.0 | 0.0 | 0.0 | 0.0 | 2.82", "1.0 | 2.59 | 0.9 | 0.5 | -0.3 | -0.3 | 2.848", "2.5 | 5.77 | 5.2 | 1.1 | -0.7 | -0.7 | 2.89", "5.0 | 10.0 | 18.8 | 2.0 | -1.4 | -1.4 | 2.961", "7.5 | 13.2 | 38.4 | 2.9 | -2.2 | -2.2 | 3.031", "10.0 | 15.9 | 62.6 | 3.8 | -2.9 | -2.9 | 3.102", "12.5 | 18.1 | 90.4 | 4.7 | -3.5 | -3.5 | 3.172", "15.0 | 19.7 | 120.9 | 5.5 | -4.2 | -4.2 | 3.243", "17.5 | 20.5 | 152.9 | 6.1 | -5.0 | -5.0 | 3.313", "20.0 | 21.2 | 185.4 | 6.7 | -5.7 | -5.7 | 3.384", "22.5 | 22.2 | 218.8 | 7.3 | -6.4 | -6.4 | 3.454", "25.0 | 23.5 | 253.3 | 8.0 | -7.0 | -7.0 | 3.525", "27.5 | 25.1 | 289.7 | 8.8 | -7.6 | -7.6 | 3.595", "30.0 | 27.0 | 328.2 | 9.7 | -8.1 | -8.1 | 3.666", "32.5 | 29.3 | 369.4 | 10.7 | -8.6 | -8.6 | 3.736", "35.0 | 31.9 | 413.8 | 11.9 | -8.9 | -8.9 | 3.807", "37.5 | 34.6 | 461.8 | 13.1 | -9.3 | -9.3 | 3.877", "40.0 | 37.1 | 513.1 | 14.4 | -9.6 | -9.6 | 3.948", "42.5 | 39.5 | 567.5 | 15.8 | -9.8 | -9.8 | 4.018", "45.0 | 41.7 | 624.9 | 17.2 | -10.1 | -10.1 | 4.089", "47.5 | 43.4 | 684.8 | 18.7 | -10.3 | -10.3 | 4.159", "50.0 | 45.0 | 746.7 | 20.2 | -10.5 | -10.5 | 4.23", "52.5 | 46.3 | 810.4 | 21.6 | -10.7 | -10.7 | 4.3", "55.0 | 47.2 | 875.5 | 23.3 | -10.8 | -10.8 | 4.371", "57.5 | 47.9 | 941.4 | 24.8 | -11.0 | -11.0 | 4.441", "60.0 | 48.3 | 1007.8 | 26.4 | -11.1 | -11.1 | 4.512", "62.5 | 48.5 | 1074.5 | 27.9 | -11.3 | -11.3 | 4.582", "65.0 | 48.4 | 1140.9 | 29.3 | -11.5 | -11.5 | 4.653", "67.5 | 47.9 | 1206.7 | 31.2 | -11.5 | -11.5 | 4.723", "70.0 | 47.3 | 1271.6 | 32.6 | -11.7 | -11.7 | 4.794"]}, "tests_of_stability_r2SCAN": {"columns": ["strain_percent", "lowest_phonon", "stiffness_of_the_softest_long_wave_GPa"], "rows": ["22.5 | 1.58 THz at q = (0.5, 0, 0.5) | 29.0", "25.0 | 0.89 THz at q = (0.5, 0, 0.5) | 36.2", "27.5 | 0.97i THz at q = (0.5, 0, 0.5) | 39.3", "30.0 | 1.61i THz at q = (0.5, 0, 0.5) | 34.6", "35.0 | 2.42i THz at q = (0.5, 0, 0.5) | 15.5", "55.0 | 5.28i THz at q = (0, 0.5, 0.5) | -43.4"]}, "path_PBEsol_strain_percent_and_stress_GPa": "0.0 -0.01; 1.0 1.98; 2.5 4.45; 5.0 7.74; 7.5 10.6; 10.0 13.0; 12.5 14.5; 15.0 15.3; 17.5 16.4; 20.0 17.6; 22.5 19.2; 25.0 21.1; 27.5 23.1; 30.0 25.3; 32.5 27.9; 35.0 30.6; 37.5 33.3; 40.0 35.8; 42.5 38.2; 45.0 40.2; 47.5 41.9; 50.0 43.4; 52.5 44.5; 55.0 45.3; 57.5 45.9; 60.0 46.2; 62.5 46.1; 65.0 45.9; 67.5 45.4; 70.0 44.6", "path_RPBE_strain_percent_and_stress_GPa": "0.0 0.05; 1.0 1.71; 2.5 3.84; 5.0 6.78; 7.5 9.26; 10.0 11.4; 12.5 12.8; 15.0 13.6; 17.5 14.5; 20.0 15.6; 22.5 17.0; 25.0 18.6; 27.5 20.3; 30.0 22.3; 32.5 24.6; 35.0 26.9; 37.5 29.2; 40.0 31.4; 42.5 33.3; 45.0 35.1; 47.5 36.5; 50.0 37.7; 52.5 38.6; 55.0 39.3; 57.5 39.7; 60.0 39.8; 62.5 39.7; 65.0 39.4; 67.5 38.9", "at_the_highest_stress_r2SCAN": {"space_group": "P4/mmm (123)", "stresses_xx_yy_zz_yz_xz_xy_GPa_tension_positive": [-0.01, -0.01, 48.5, 0.0, 0.0, 0.0], "bonds_in_the_cell_with_their_lengths_unstrained_and_here_ang": ["1 Co–Co: 2.82 to 4.58", "1 Al–Al: 2.82 to 4.58", "8 Co–Al: 2.44 to 2.89", "2 Co–Co: 2.82 to 2.50", "2 Al–Al: 2.82 to 2.50"], "structure": {"cell_ang": [[0.0, 0.0, 4.582], [2.502, 0.0, 0.0], [0.0, 2.502, 0.0]], "atoms_ang": ["Co 0.000 0.000 0.000", "Al 1.251 1.251 2.291"]}}, "notes_on_the_results": {"doubts": ["At the highest stress, r²SCAN has a state with moments of up to 1.87 μB that is 275.9 meV an atom lower. On the same structure its stress is about 35.4 GPa, against 48.5 without spin.", "That order isn't included."]}, "run_times": ["r²SCAN relaxation of the crystal, in VASP (2 atoms): 185 s on 16 vCPUs (Intel Xeon).", "r²SCAN relaxations along the path, in VASP, 2 runs (2 atoms): 602 to 1,260 s each on 16 vCPUs (AMD EPYC, Intel Xeon).", "r²SCAN single point at the peak, and a trial of moments, in VASP (2 atoms): 103 s on 16 vCPUs (AMD EPYC).", "r²SCAN phonons and stiffness of the unstrained crystal, in VASP (32 atoms): 1,684 s on 32 vCPUs (AMD EPYC).", "r²SCAN phonons and stiffness of the strained crystal, in VASP, 6 runs (32 atoms): 3,686 to 9,515 s each on 32 vCPUs (AMD EPYC, Intel Xeon).", "PBEsol relaxation of the crystal, in VASP (2 atoms): 27 s on 16 vCPUs (Intel Xeon).", "PBEsol relaxations along the path, in VASP (2 atoms): 1,096 s on 16 vCPUs (AMD EPYC).", "RPBE relaxation of the crystal, in VASP (2 atoms): 32 s on 16 vCPUs (Intel Xeon).", "RPBE relaxations along the path, in VASP (2 atoms): 518 s on 16 vCPUs (AMD EPYC)."]}